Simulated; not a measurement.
{"formula": "Ag2PoSe3", "space_group": "C2/c", "property": "Bader charges", "method": {"name": "r²SCAN+rVV10, with Bader's analysis of the density", "program": "our DFT code", "known_error": "In our tests on over 100 crystals, our DFT code's and VASP's mean charges of an element differed by 0.01 e in the median, and by about 0.3 e at most, in perchlorates, where our DFT code's match a calculation with all the electrons."}, "notes": ["A Bader charge is not an oxidation state: in a salt it's usually smaller, and in an alloy it also counts how the atoms share the space.", "Our own script averages the atoms' charges, and gives any maximum of the density on a bond between two like atoms of a non-metal or metalloid to those atoms.", "Electrons between the atoms, as in an electride, count as an atom's unless the density has a maximum there.", "The values leave out spin–orbit coupling.", "The remaining notes are on the crystal's structure and ground state.", "Nearly all the compounds of Po from which the hull is built are copies of like elements' compounds, so a missing competing phase is likelier than usual.", "r²SCAN+rVV10 puts Cu's and Ag's filled d levels too high, so such a compound's gap is typically 0.6 to 1.1 eV too narrow, and can close."], "values": {"mean_charges_e": {"Ag": 0.39, "Po": 1.0, "Se": -0.6}, "mean_basin_volumes_Å3": {"Ag": 19.2, "Po": 23.9, "Se": 25.6}}, "structure": {"cell": {"a": 6.948, "b": 12.079, "c": 7.045, "beta": 109.69}, "sites": [["Ag", "4e", 0, 0.2457, 0.25], ["Ag", "4e", 0, 0.5883, 0.25], ["Po", "4e", 0, 0.9224, 0.25], ["Se", "4c", 0.25, 0.25, 0], ["Se", "8f", 0.239, 0.4151, 0.4908]], "relaxed_in": "r²SCAN+rVV10", "starting_structure": "a guess, made by putting other elements into another crystal's structure, with its cell estimated from like compounds, by learned potentials and a fit to DFT's volumes"}, "ground_state": {"method": "r²SCAN+rVV10", "program": "our DFT code", "energy_above_hull_meV_per_atom": 0, "magnetic_order": "none"}, "notes_on_the_results": {"notes": ["The remaining notes are on the crystal's structure and ground state.", "The crystal's relaxation began in space group Cc with 12 atoms in the primitive cell, and ended within 0.03 Å of the higher symmetry of space group C2/c.", "Spin–orbit coupling takes the ground state's density of states at the Fermi level from 0.14 to 0.18 per eV per atom."]}, "run_times": {"this_property": ["Our DFT code, r²SCAN+rVV10 single point with Bader charges (12 atoms, 288 k-points): 85 s on 16 vCPUs (Intel Xeon)."]}}